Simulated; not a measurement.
{"formula": "AgNb2F12", "space_group": "P-1", "property": "refractive index and optical absorption", "method": {"name": "r²SCAN+rVV10 by independent particles, moved to HSE06's gap, without excitons, local fields, phonons or spin–orbit coupling", "program": "dft", "known_error": "We have no test on magnets, and in our tests on 54 other crystals with direct gaps over 1.2 eV, it missed the refractive index measured below the gap by 3% on average."}, "notes": ["The onsets share the error of HSE06's gap. We have no test on such magnets, and in our tests on 44 magnetic insulators of 3d metals HSE06 missed the measured gap by 0.7 eV on average.", "Coordinates of k are in the reciprocal axes of the conventional cell.", "The remaining notes are on the crystal's structure and ground state.", "Without a U, the gap in r²SCAN+rVV10 of a compound with moments on an open d shell can be several times too narrow.", "r²SCAN+rVV10 can choose the wrong magnetic order, or give one to a crystal that really has none."], "caution": "Some of these results are doubtful; see the notes after them.", "values": {"refractive_index_at_long_wavelengths": 1.62, "electronic_permittivity": 2.63, "refractive_index_at_589_nm": 1.64, "refractive_index_at_589_nm_by_polarisation": {"at 37° from c": 1.58, "at 12° from b": 1.67, "at 47° from a": 1.68}, "birefringence_at_long_wavelengths": 0.082, "birefringence_at_589_nm": 0.094, "abbe_number": 38, "onset_of_direct_absorption_at_1_per_μm_eV": 3.29, "onset_above_band_gap_eV": 0.03, "onset_of_direct_absorption_at_10_per_μm_eV": 4.93, "direct_absorption_at_589_nm_per_μm": 0, "efficiency_of_an_ideal_solar_cell_0.5_μm_thick_by_direct_absorption_percent": 0.5}, "structure": {"cell": {"a": 4.973, "b": 5.422, "c": 8.81, "alpha": 76.46, "beta": 88.35, "gamma": 65.26}, "sites": [["Ag", "1a", 0, 0, 0], ["Nb", "2i", 0.2326, 0.5262, 0.7211], ["F", "2i", 0.1677, 0.2449, 0.2736], ["F", "2i", 0.1807, 0.2804, 0.6239], ["F", "2i", 0.1997, 0.2779, 0.9244], ["F", "2i", 0.2873, 0.7415, 0.8659], ["F", "2i", 0.2954, 0.7512, 0.5453], ["F", "2i", 0.3526, 0.6892, 0.2254]], "relaxed_in": "r²SCAN+rVV10", "starting_structure": "a guess, made by putting other elements into another crystal's structure, and relaxing or resizing it with learned potentials"}, "ground_state": {"method": "r²SCAN+rVV10", "program": "dft", "energy_above_hull_meV_per_atom": 0, "magnetic_order": "ferromagnetic", "kind_of_order_is_decided_in_this_method": false}, "notes_on_the_results": {"notes": ["Every transition is moved up by 1.92 eV, which makes the least direct gap 3.26 eV, as in HSE06. That is also its band gap, to within 0.02 eV.", "The transition across r²SCAN+rVV10's least direct gap, at a point near k = (0.53, 0.2, 0.05), is forbidden or nearly so: its Kane energy 2|p|²/m is under 0.01 eV. No transition at that point up to 3.0 eV higher has a mean Kane energy of 1 eV.", "Some polarisation reaches 1 per μm at 3.26 eV, but from 3.38 to 4.17 eV none does, and only at 6.53 eV do they all. The first polarisation lies at 4° from a and the last at 46° from a, 46° apart. In between, the strongest absorption falls back to 0.00 per μm, at 3.54 eV.", "Up to 10 eV, the mean ε₂, smoothed, has 5 peaks, of which the lowest in energy and the most prominent are 0.14 at 4.3 eV, 1.2 at 6.1 eV, 0.68 at 7.8 eV and 6.2 at 8.8 eV.", "The shift exceeds the gap that it corrects, so the strength of the absorption near the edge is uncertain. Where that absorption is strong, the index is uncertain too, even at long wavelengths. In a magnet one shift for all transitions is crude, and those within an ion's own shell, which colour many such crystals, are missing. Local fields would lower the index and the absorption most for light polarised perpendicular to its layers. In our tests on four layered semiconductors, that index less the one within the layers was 0.2 to 0.6 too high, so a large birefringence may be half the real one, and a small one many times too small or of the wrong sign.", "A weaker band lies below the main absorption, and the onset at 1 per μm may be either's.", "The remaining notes are on the crystal's structure and ground state.", "The magnetic order is undecided, since the lowest states are too close to rank with confidence."]}, "run_times": {"this_property": ["HSE06 single point with band energies (15 atoms, 40 k-points, bands at 7 k-points, spin-polarised): 59 s on 16 vCPUs (AMD EPYC).", "r²SCAN+rVV10 single point with independent-particle optics, 2 runs (15 atoms, 216 k-points, spin-polarised): 57 s (1 k-point for the optics, 30 empty bands) and 14 min (56 empty bands) on 16 vCPUs (AMD EPYC).", "Together these used 4.2 vCPU-hours."]}}